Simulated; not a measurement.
{"reaction": "WF6 + SiF(OH)(OSiH3)2 → W(OSiF(OSiH3)2)F5 + HF", "site": "SiF(OH)(OSiH3)2 stands for a silanol beside a fluoride. The surface is silica.", "what": "Exchange. It breaks W–F and H–O, and makes W–O and H–F.", "about": "In area-selective deposition, unwanted growth often starts at a few sites or flaws of the surface that should stay bare. This is one first reaction at such a site, of a precursor, a fragment of one, an inhibitor, a co-reactant or a by-product. The second reactant is a small molecule that stands for one site of a surface, and its other groups only cap the bonds that would go on into the solid. It's free in the gas, so it lacks the solid's stiffness, crowding and neighbouring sites, and a cap that bends round and binds can set a value or a trend. Each molecule is taken as a monomer, though some dimerise, as many of Al's do. The entropies and rates are those of two free molecules, so they don't give a chance of sticking to a surface. The reaction was listed by rule, so the same pair may react faster in another way, and its molecules may never have been made. A complex may be held by a cap, and needn't be the lowest. Formulas show which atoms were joined at the start, and no multiple bonds.", "method": {"program": "PySCF 2.15.1, in Gaussian basis sets with density fitting. Elements beyond Kr have scalar-relativistic core potentials, and lighter ones no relativity.", "search": "The learned potential OrbMol-v2 searched each molecule's shapes, conformers and spins. It sought the path from random guesses with the bonds half made, and by drawing the free molecules together, and followed each saddle down on both sides. Isomers of one complex are taken to interconvert freely.", "structures": "The lowest few forms of each molecule and the lowest path's saddles were relaxed in ωB97X-D3(BJ), in def2-TZVP with def2-SVP on C and H. So were that path's intermediates, and the reactants' complex and the deepest one where the potential binds them by over 34 kJ/mol, in one whole spin. That functional also gave the harmonic vibrations (by finite differences), the dipoles, the Mayer bond orders and the Hirshfeld charges, whose free atoms are spherical, spin-restricted Hartree–Fock ones.", "energies": "Single points on those structures in def2-TZVPD, with no counterpoise correction. ωB97M-V is the main method, and each molecule has the spin that is lowest in it. Open shells are unrestricted, and so is a singlet saddle, pair's complex or molecule with a partly filled d shell, where ωB97X-D3(BJ) finds that lower. Those states were tested for stability only in that functional, from which the others start. The d⁰ molecules of Cr, Ru and Os were tested too, unless a doubt says otherwise, but are taken as open shells only where all four functionals prefer that by 8 kJ/mol or more, since exact exchange favours it. Other singlet molecules are restricted and untested. r²SCAN has no exact exchange, and usually puts barriers too low. Spin–orbit coupling is left out, but for the levels of free O, OH and halogen atoms, which are from separate first-order PBE0 runs in our DFT code.", "thermal_terms": "Ideal gases at 1 bar, of rigid rotors with unscaled harmonic vibrations, each in one conformer. The entropy of modes under about 100 cm⁻¹ is damped by Grimme's formula. All the methods share these terms.", "rates": "Transition-state theory from the free reactants over each saddle, with Eckart's tunnelling. That is in series with their meeting, as hard spheres 5 Å across, and with the products' parting, by detailed balance with such a meeting (or for a single product, with its falling apart at kT/h). They're forward rates, in the limit of high pressure, with any complex in a steady state. An error of 10 kJ/mol changes one eightfold at 300 °C. The shared entropies' error can be tenfold too, and isn't in the spread."}, "known_errors": ["Against measurements on small molecules, ωB97M-V missed three of our five marks. Its reaction enthalpies are off by 7 kJ/mol on average (8%) in 27 cases with no transition metal, which passed, and by 20 (24%) in 14 with one, which missed. Its 16 rates of abstraction are off threefold on average, which passed. Its 12 other rates are off twentyfold, and their changes between like cases by 106%, which missed. The worst are its only two of transition metals: Ti(NMe2)4 with NH3 is ten million times too slow, for no known reason, and Fe(CO)4 with H2, which changes spin, 20,000 times too fast. Its 20 activation energies are off by 7 kJ/mol (42%), which missed. In that order CCSD(T), which lacks that Ti case, is off by 6%, 16%, elevenfold, eightfold and 21%. Four more cases have no calculated rate. Nearly all the rates are of silanes and germanes, and none is of Mo, W, Ru, Rh or Ir, nor of an exchange between centres, a silylation, an addition to an oxo or a transfer of O.", "In 47 random cases with a rate, most of them small, a separate search from other random starts gave one over ten times higher in 1 (2%), by 300,000 times, and over ten times lower in 2.", "DFT refines only the potential's lowest saddle for a stage, unless that fails. ", "No site's model was checked against a measurement on a surface. So a small difference between two sites may be chance."], "molecules": {"WF6": {"spin": "singlet", "reacting_bonds": ["W–F 1.84 Å, order 1.09"], "charges_e": ["W +0.99"], "dipole_D": 0.0, "symmetry_number": 24}, "SiF(OH)(OSiH3)2": {"spin": "singlet", "reacting_bonds": ["H–O 0.96 Å, order 0.93"], "dipole_D": 1.27, "symmetry_number": 1}, "W(OSiF(OSiH3)2)F5": {"spin": "singlet", "reacting_bonds": ["W–O 1.83 Å, order 1.23"], "charges_e": ["W +0.98"], "dipole_D": 2.22, "symmetry_number": 1}, "HF": {"spin": "singlet", "reacting_bonds": ["H–F 0.93 Å, order 0.97"], "dipole_D": 1.9, "symmetry_number": 1}}, "reaction_enthalpy_at_298_K_kJ_mol": {"ωB97M-V": -5.6, "PW6B95-D3(BJ)": -14.4, "PBE0-D3(BJ)": -9.0, "r²SCAN-D4": 0.1, "range": "14.5 kJ/mol, of values near zero", "signs": "too near zero to tell"}, "of_which_zero_point_kJ_mol": -3.7, "reaction_entropy_at_298_K_J_mol_K": -38.6, "ωB97M-V_reaction_free_energy_at_1_bar_kJ_mol": {"100 °C": 9.2, "200 °C": 13.5, "300 °C": 17.8, "400 °C": 22.0}, "paths": [{"whole_spin": "singlet", "tries": 200, "path": "The lowest found. A lower one may exist.", "stages": [{"saddle_between": "the reactants' complex and the products' complex, by descents on the potential, whose saddle is like this one", "imaginary_mode_cm-1": "387i", "enthalpy_over_the_free_reactants_at_298_K_kJ_mol": {"ωB97M-V": 53.1, "PW6B95-D3(BJ)": 49.1, "PBE0-D3(BJ)": 55.0, "r²SCAN-D4": 46.2, "range": "8.8 kJ/mol, 17% of their mean size", "signs": "agree"}, "of_which_zero_point_kJ_mol": 0.1, "entropy_at_298_K_J_mol_K": -202.2, "parting": ["W–F 2.20 Å, order 0.49", "H–O 1.27 Å, order 0.34"], "forming": ["W–O 2.02 Å, order 0.78", "H–F 1.08 Å, order 0.59"], "charge_on_the_first_reactants_atoms_e": 0.02, "structure_Å": "W 0.00 0.00 0.00; F -1.11 -1.42 -0.39; F -0.43 -0.62 1.68; F -1.34 1.24 0.14; F -0.11 -0.04 -1.89; F 1.54 -0.98 0.04; F 1.02 1.24 1.50; O 1.16 1.53 -0.64; H 1.35 1.73 0.60; Si 1.27 2.36 -2.06; F 2.11 3.65 -1.67; O -0.19 2.83 -2.54; Si -1.46 2.33 -3.47; H -2.46 1.66 -2.62; H -0.96 1.40 -4.52; H -2.04 3.54 -4.10; O 2.07 1.52 -3.15; Si 2.39 0.02 -3.76; H 3.61 0.13 -4.58; H 2.61 -0.92 -2.64; H 1.25 -0.43 -4.59"}]}], "rates": {"°C": [100, 200, 300, 400], "log10_rate_constant_cm3_per_molecule_and_s": {"ωB97M-V": [-24.4, -22.7, -21.6, -20.8], "PW6B95-D3(BJ)": [-23.9, -22.3, -21.2, -20.5], "PBE0-D3(BJ)": [-24.7, -22.9, -21.8, -20.9], "r²SCAN-D4": [-23.4, -22.0, -21.0, -20.2], "range": [1.3, 0.9, 0.8, 0.7]}, "ωB97M-V_log10_chance_per_collision": [-14.7, -13.1, -12.0, -11.2], "ωB97M-V_limited_at_300_°C_by": "a saddle", "ωB97M-V_tunnelling_factor_at_the_highest_saddle": [1.1, 1.1, 1.0, 1.0]}, "run_times": ["search over shapes, conformers and spins, with the learned potential OrbMol-v2, 4 runs (2 to 19 atoms): 12 to 121 s each on 4 vCPUs (AMD EPYC, Intel Xeon).", "ωB97X-D3(BJ) relaxations and vibrations, and single points in four functionals, in PySCF, 2 runs (7 to 14 atoms): 278 to 922 s each on 8 vCPUs (AMD EPYC).", "ωB97X-D3(BJ) relaxations and vibrations, and single points in four functionals, in PySCF (19 atoms): 3,894 s on 32 vCPUs (AMD EPYC).", "ωB97X-D3(BJ) relaxations and vibrations, and single points in four functionals, in PySCF (2 atoms): 10 s on 4 vCPUs (AMD EPYC).", "search for a reaction's path, with the learned potential OrbMol-v2, 2 runs (21 atoms): 599 to 701 s each on 16 vCPUs (Intel Xeon).", "ωB97X-D3(BJ) saddle search and vibrations, and single points in four functionals, in PySCF (21 atoms): 2,229 s on 32 vCPUs (AMD EPYC)."]}